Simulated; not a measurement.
{"formula": "Sc5Ir2Sn4", "space_group": "Pbam", "property": "Bader charges", "method": {"name": "r²SCAN, with Bader's analysis of the density", "program": "our DFT code", "known_error": "In our tests on over 100 crystals, our DFT code's and VASP's mean charges of an element differed by 0.01 e in the median, and by about 0.3 e at most, in perchlorates, where our DFT code's match a calculation with all the electrons."}, "notes": ["Sites are numbered by element in the order of the structure's list, and are given only where an element's atoms differ by 0.05 e or more.", "A Bader charge is not an oxidation state: in a salt it's usually smaller, and in an alloy it also counts how the atoms share the space.", "Our own script averages the atoms' charges, and gives any maximum of the density on a bond between two like atoms of a non-metal or metalloid to those atoms.", "Electrons between the atoms, as in an electride, count as an atom's unless the density has a maximum there.", "The values leave out spin–orbit coupling.", "The remaining notes are on the crystal's structure and ground state.", "r²SCAN can give a metal moments that are too large, or that the real one lacks, and can choose the wrong order."], "caution": "The crystal's structure or ground state is in some doubt; see the notes after the results.", "values": {"mean_charges_e": {"Sc": 1.46, "Ir": -1.91, "Sn": -0.87}, "charges_of_unlike_sites_e": {"Sc1": 1.23, "Sc2": 1.45, "Sc3": 1.59, "Sn1": -0.7, "Sn2": -1.05}, "mean_basin_volumes_Å3": {"Sc": 11.8, "Ir": 25.9, "Sn": 28.7}}, "structure": {"cell": {"a": 7.706, "b": 17.344, "c": 3.378}, "sites": [["Sc", "2a", 0, 0, 0], ["Sc", "4g", 0.1286, 0.418, 0], ["Sc", "4g", 0.24, 0.2189, 0], ["Ir", "4h", 0.031, 0.3071, 0.5], ["Sn", "4h", 0.0855, 0.8467, 0.5], ["Sn", "4h", 0.2008, 0.5667, 0.5]], "relaxed_in": "r²SCAN", "starting_structure": "a guess, made by putting other elements into another crystal's structure, and relaxing or resizing it with learned potentials"}, "ground_state": {"method": "r²SCAN", "program": "our DFT code", "energy_above_hull_meV_per_atom": 8, "magnetic_order": "antiferromagnetic", "kind_of_order_is_decided_in_this_method": false}, "notes_on_the_results": {"notes": ["The remaining notes are on the crystal's structure and ground state.", "The magnetic order is undecided, since the lowest states are too close to rank with confidence."]}, "run_times": {"this_property": ["Our DFT code, r²SCAN single point with Bader charges (22 atoms, 200 k-points, spin-polarised): 4.5 min on 16 vCPUs (Intel Xeon)."]}}